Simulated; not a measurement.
{"formula": "RaHg5", "space_group": "P6/mmm", "property": "Bader charges", "method": {"name": "r²SCAN, with Bader's analysis of the density", "program": "our DFT code", "known_error": "In our tests on over 100 crystals, our DFT code's and VASP's mean charges of an element differed by 0.01 e in the median, and by about 0.3 e at most, in perchlorates, where our DFT code's match a calculation with all the electrons."}, "notes": ["Sites are numbered by element in the order of the structure's list, and are given only where an element's atoms differ by 0.05 e or more.", "A Bader charge is not an oxidation state: in a salt it's usually smaller, and in an alloy it also counts how the atoms share the space.", "Our own script averages the atoms' charges, and gives any maximum of the density on a bond between two like atoms of a non-metal or metalloid to those atoms.", "Electrons between the atoms, as in an electride, count as an atom's unless the density has a maximum there.", "The values leave out spin–orbit coupling.", "The remaining notes are on the crystal's structure and ground state.", "Nearly all the compounds of Ra from which the hull is built are copies of like elements' compounds, so a missing competing phase is likelier than usual."], "values": {"mean_charges_e": {"Ra": 1.39, "Hg": -0.28}, "charges_of_unlike_sites_e": {"Hg1": -0.21, "Hg2": -0.29}, "mean_basin_volumes_Å3": {"Ra": 31.4, "Hg": 29.5}}, "structure": {"cell": {"a": 5.354, "c": 7.208}, "sites": [["Ra", "1a", 0, 0, 0], ["Hg", "1b", 0, 0, 0.5], ["Hg", "4h", "1/3", "2/3", 0.2829]], "relaxed_in": "r²SCAN", "starting_structure": "a guess, made by putting other elements into another crystal's structure, with its cell estimated from like compounds, by learned potentials and a fit to DFT's volumes"}, "ground_state": {"method": "r²SCAN", "program": "our DFT code", "energy_above_hull_meV_per_atom": 5, "magnetic_order": "none"}, "notes_on_the_results": {"notes": ["The remaining notes are on the crystal's structure and ground state.", "The crystal's relaxation began in space group C2/m with 6 atoms in the primitive cell, and ended within 0.03 Å of the higher symmetry of space group P6/mmm."]}, "run_times": {"this_property": ["Our DFT code, r²SCAN single point with Bader charges (6 atoms, 480 k-points): 26 s on 4 vCPUs (AMD EPYC)."]}}